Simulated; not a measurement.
{"series": "Diffusion of F along the Σ5 (001) twist boundary of metals", "what_changes": "the host", "about": "These values are gathered from the members' own records, and the series may have further members that aren't given here. A pair of members is compared in the methods that have both. The methods disagree on it if two put it in opposite orders, each by more than any stated margin, and it's otherwise too close to tell if one is within that margin. Signs are counted likewise. A percentage is null where the mean size is within the margin. Agreement between methods doesn't show that they're right.", "quantities": [{"quantity": "activation energy in the easiest direction, in eV", "methods_and_checks": ["r²SCAN forms and saddles in the DFT code, from a learned potential's search, with the other methods as single points on those structures, scaled to their own lattices. They're at 0 K, with one defect in a small periodic cell. Each activation energy counts from the lowest state in its own cell, so a boundary that binds the mover can have a higher one than the crystal and still carry more. H, B, C, N and O were made to travel only as interstitials. This sort missed its lab check, of activation energies in metals. Differences between guests in one metal were off by 0.41 eV, or 148% of their measured size. Differences between metals' self-diffusion were off by 0.50 eV, or 54% of their measured size. Most guests' measurements are of the triple product, which includes segregation, and were compared with the route's top over the guest in the perfect crystal. The median of three of our higher-energy boundaries stood for a polycrystal. Each was taken in its easiest direction, though a real polycrystal needs the harder ones too."], "members": [{"member": "Cu (fcc)", "note": "For F in place of Cu, with one Cu vacancy, at the boundary: at its highest point in either direction the two sides have sheared by 0.4 Å, which one defect couldn't do to a wide boundary, so that barrier may depend on the cell's width. For F as an interstitial, at the boundary: its highest hop along [310] moves 5 atoms at once, by 7.1 Å in all, in a cell only 8.0 Å wide, so its barrier may depend on that width.", "r²SCAN": 0.46, "PBEsol": 0.46, "RPBE": 0.45}, {"member": "Mo (bcc)", "r²SCAN": 0.7, "PBEsol": 0.63, "RPBE": 0.61}, {"member": "Rh (fcc)", "note": "For F as an interstitial, at the boundary: in this narrow cell it can travel through its periodic image, by a closed row of displaced atoms or by leaving a part of itself behind, which is no lone defect's route. Such forms, and the hops whose proposed paths do so, were set aside, though one such form lies 0.18 eV lower in r²SCAN, at the relaxations' settings. ", "r²SCAN": 1.76, "PBEsol": 1.77, "RPBE": 1.61}, {"member": "W (bcc)", "r²SCAN": 0.82, "PBEsol": 0.81, "RPBE": 0.78}, {"member": "Ir (fcc)", "note": "For F as an interstitial, at the boundary: in this narrow cell it can travel through its periodic image, by a closed row of displaced atoms or by leaving a part of itself behind, which is no lone defect's route. Such forms, and the hops whose proposed paths do so, were set aside, though one such form lies 0.23 eV lower in r²SCAN, at the relaxations' settings. ", "r²SCAN": 2.22, "PBEsol": 2.31, "RPBE": 1.97}], "agreement": {"margin": 0.05, "all methods": {"on_each_member's_sign": {"agree": 5, "disagree": 0}, "on_each_pair's_order": {"agree": 10, "disagree": 0}}, "PBEsol against r²SCAN": {"on_each_member's_sign": {"agree": 5, "disagree": 0}, "on_each_pair's_order": {"agree": 10, "disagree": 0}, "mean_difference": 0.004, "mean_absolute_difference_as_percent_of_the_mean_size": 3.0, "mean_absolute_difference_in_changes_between_members_as_percent_of_their_mean_size": 7.4}, "RPBE against r²SCAN": {"on_each_member's_sign": {"agree": 5, "disagree": 0}, "on_each_pair's_order": {"agree": 10, "disagree": 0}, "mean_difference": -0.108, "mean_absolute_difference_as_percent_of_the_mean_size": 9.1, "mean_absolute_difference_in_changes_between_members_as_percent_of_their_mean_size": 12.9}}}, {"quantity": "segregation energy of the lowest state, in eV (negative where it's bound)", "methods_and_checks": ["r²SCAN forms and saddles in the DFT code, from a learned potential's search, with the other methods as single points on those structures, scaled to their own lattices. They're at 0 K, with one defect in a small periodic cell. Each activation energy counts from the lowest state in its own cell, so a boundary that binds the mover can have a higher one than the crystal and still carry more. H, B, C, N and O were made to travel only as interstitials. This sort missed its lab check, of activation energies in metals. Differences between guests in one metal were off by 0.41 eV, or 148% of their measured size. Differences between metals' self-diffusion were off by 0.50 eV, or 54% of their measured size. Most guests' measurements are of the triple product, which includes segregation, and were compared with the route's top over the guest in the perfect crystal. The median of three of our higher-energy boundaries stood for a polycrystal. Each was taken in its easiest direction, though a real polycrystal needs the harder ones too."], "members": [{"member": "Cu (fcc)", "note": "For F in place of Cu, with one Cu vacancy, at the boundary: at its highest point in either direction the two sides have sheared by 0.4 Å, which one defect couldn't do to a wide boundary, so that barrier may depend on the cell's width. For F as an interstitial, at the boundary: its highest hop along [310] moves 5 atoms at once, by 7.1 Å in all, in a cell only 8.0 Å wide, so its barrier may depend on that width.", "r²SCAN": -0.77, "PBEsol": -0.7, "RPBE": -0.65}, {"member": "Mo (bcc)", "r²SCAN": -2.46, "PBEsol": -2.28, "RPBE": -2.14}, {"member": "Rh (fcc)", "note": "For F as an interstitial, at the boundary: in this narrow cell it can travel through its periodic image, by a closed row of displaced atoms or by leaving a part of itself behind, which is no lone defect's route. Such forms, and the hops whose proposed paths do so, were set aside, though one such form lies 0.18 eV lower in r²SCAN, at the relaxations' settings. ", "r²SCAN": -1.37, "PBEsol": -1.34, "RPBE": -1.25}, {"member": "W (bcc)", "r²SCAN": -3.2, "PBEsol": -2.93, "RPBE": -2.77}, {"member": "Ir (fcc)", "note": "For F as an interstitial, at the boundary: in this narrow cell it can travel through its periodic image, by a closed row of displaced atoms or by leaving a part of itself behind, which is no lone defect's route. Such forms, and the hops whose proposed paths do so, were set aside, though one such form lies 0.23 eV lower in r²SCAN, at the relaxations' settings. ", "r²SCAN": -1.6, "PBEsol": -1.49, "RPBE": -1.46}], "agreement": {"margin": 0.05, "all methods": {"on_each_member's_sign": {"agree": 5, "disagree": 0}, "on_each_pair's_order": {"agree": 10, "disagree": 0}}, "PBEsol against r²SCAN": {"on_each_member's_sign": {"agree": 5, "disagree": 0}, "on_each_pair's_order": {"agree": 10, "disagree": 0}, "mean_difference": 0.132, "mean_absolute_difference_as_percent_of_the_mean_size": 7.0, "mean_absolute_difference_in_changes_between_members_as_percent_of_their_mean_size": 9.9}, "RPBE against r²SCAN": {"on_each_member's_sign": {"agree": 5, "disagree": 0}, "on_each_pair's_order": {"agree": 10, "disagree": 0}, "mean_difference": 0.226, "mean_absolute_difference_as_percent_of_the_mean_size": 12.0, "mean_absolute_difference_in_changes_between_members_as_percent_of_their_mean_size": 13.8}}}, {"quantity": "activation energy in the easiest direction less the perfect crystal's, in eV", "methods_and_checks": ["r²SCAN forms and saddles in the DFT code, from a learned potential's search, with the other methods as single points on those structures, scaled to their own lattices. They're at 0 K, with one defect in a small periodic cell. Each activation energy counts from the lowest state in its own cell, so a boundary that binds the mover can have a higher one than the crystal and still carry more. H, B, C, N and O were made to travel only as interstitials. This sort missed its lab check, of activation energies in metals. Differences between guests in one metal were off by 0.41 eV, or 148% of their measured size. Differences between metals' self-diffusion were off by 0.50 eV, or 54% of their measured size. Most guests' measurements are of the triple product, which includes segregation, and were compared with the route's top over the guest in the perfect crystal. The median of three of our higher-energy boundaries stood for a polycrystal. Each was taken in its easiest direction, though a real polycrystal needs the harder ones too."], "members": [{"member": "Cu (fcc)", "note": "For F in place of Cu, with one Cu vacancy, at the boundary: at its highest point in either direction the two sides have sheared by 0.4 Å, which one defect couldn't do to a wide boundary, so that barrier may depend on the cell's width. For F as an interstitial, at the boundary: its highest hop along [310] moves 5 atoms at once, by 7.1 Å in all, in a cell only 8.0 Å wide, so its barrier may depend on that width.", "r²SCAN": -0.65, "PBEsol": -0.75, "RPBE": -0.58}, {"member": "Mo (bcc)", "r²SCAN": 0.13, "PBEsol": -0.02, "RPBE": -0.1}, {"member": "Rh (fcc)", "note": "For F as an interstitial, at the boundary: in this narrow cell it can travel through its periodic image, by a closed row of displaced atoms or by leaving a part of itself behind, which is no lone defect's route. Such forms, and the hops whose proposed paths do so, were set aside, though one such form lies 0.18 eV lower in r²SCAN, at the relaxations' settings. ", "r²SCAN": -0.7, "PBEsol": -0.7, "RPBE": -0.71}, {"member": "W (bcc)", "r²SCAN": -0.14, "PBEsol": -0.23, "RPBE": -0.36}, {"member": "Ir (fcc)", "note": "For F as an interstitial, at the boundary: in this narrow cell it can travel through its periodic image, by a closed row of displaced atoms or by leaving a part of itself behind, which is no lone defect's route. Such forms, and the hops whose proposed paths do so, were set aside, though one such form lies 0.23 eV lower in r²SCAN, at the relaxations' settings. ", "r²SCAN": -0.72, "PBEsol": -0.96, "RPBE": -0.84}], "agreement": {"margin": 0.05, "all methods": {"on_each_member's_sign": {"agree": 4, "disagree": 1}, "on_each_pair's_order": {"agree": 8, "disagree": 0, "too_close_to_tell": 2}}, "PBEsol against r²SCAN": {"on_each_member's_sign": {"agree": 4, "disagree": 0, "too_close_to_tell": 1}, "on_each_pair's_order": {"agree": 8, "disagree": 0, "too_close_to_tell": 2}, "mean_difference": -0.116, "mean_absolute_difference_as_percent_of_the_mean_size": 24.8, "mean_absolute_difference_in_changes_between_members_as_percent_of_their_mean_size": 23.9}, "RPBE against r²SCAN": {"on_each_member's_sign": {"agree": 4, "disagree": 1}, "on_each_pair's_order": {"agree": 8, "disagree": 0, "too_close_to_tell": 2}, "mean_difference": -0.102, "mean_absolute_difference_as_percent_of_the_mean_size": 27.8, "mean_absolute_difference_in_changes_between_members_as_percent_of_their_mean_size": 35.8}}}, {"quantity": "activation energy of that mover's dilute flux in the easiest direction less the perfect crystal's, in eV (with the segregation energy counted)", "methods_and_checks": ["r²SCAN forms and saddles in the DFT code, from a learned potential's search, with the other methods as single points on those structures, scaled to their own lattices. They're at 0 K, with one defect in a small periodic cell. Each activation energy counts from the lowest state in its own cell, so a boundary that binds the mover can have a higher one than the crystal and still carry more. H, B, C, N and O were made to travel only as interstitials. This sort missed its lab check, of activation energies in metals. Differences between guests in one metal were off by 0.41 eV, or 148% of their measured size. Differences between metals' self-diffusion were off by 0.50 eV, or 54% of their measured size. Most guests' measurements are of the triple product, which includes segregation, and were compared with the route's top over the guest in the perfect crystal. The median of three of our higher-energy boundaries stood for a polycrystal. Each was taken in its easiest direction, though a real polycrystal needs the harder ones too."], "members": [{"member": "Cu (fcc)", "note": "For F in place of Cu, with one Cu vacancy, at the boundary: at its highest point in either direction the two sides have sheared by 0.4 Å, which one defect couldn't do to a wide boundary, so that barrier may depend on the cell's width. For F as an interstitial, at the boundary: its highest hop along [310] moves 5 atoms at once, by 7.1 Å in all, in a cell only 8.0 Å wide, so its barrier may depend on that width.", "r²SCAN": -1.42, "PBEsol": -1.45, "RPBE": -1.24}, {"member": "Mo (bcc)", "r²SCAN": -2.33, "PBEsol": -2.3, "RPBE": -2.25}, {"member": "Rh (fcc)", "note": "For F as an interstitial, at the boundary: in this narrow cell it can travel through its periodic image, by a closed row of displaced atoms or by leaving a part of itself behind, which is no lone defect's route. Such forms, and the hops whose proposed paths do so, were set aside, though one such form lies 0.18 eV lower in r²SCAN, at the relaxations' settings. ", "r²SCAN": -2.07, "PBEsol": -2.05, "RPBE": -1.96}, {"member": "W (bcc)", "r²SCAN": -3.34, "PBEsol": -3.15, "RPBE": -3.13}, {"member": "Ir (fcc)", "note": "For F as an interstitial, at the boundary: in this narrow cell it can travel through its periodic image, by a closed row of displaced atoms or by leaving a part of itself behind, which is no lone defect's route. Such forms, and the hops whose proposed paths do so, were set aside, though one such form lies 0.23 eV lower in r²SCAN, at the relaxations' settings. ", "r²SCAN": -2.31, "PBEsol": -2.45, "RPBE": -2.3}], "agreement": {"margin": 0.05, "all methods": {"on_each_member's_sign": {"agree": 5, "disagree": 0}, "on_each_pair's_order": {"agree": 9, "disagree": 0, "too_close_to_tell": 1}}, "PBEsol against r²SCAN": {"on_each_member's_sign": {"agree": 5, "disagree": 0}, "on_each_pair's_order": {"agree": 9, "disagree": 0, "too_close_to_tell": 1}, "mean_difference": 0.014, "mean_absolute_difference_as_percent_of_the_mean_size": 3.6, "mean_absolute_difference_in_changes_between_members_as_percent_of_their_mean_size": 17.6}, "RPBE against r²SCAN": {"on_each_member's_sign": {"agree": 5, "disagree": 0}, "on_each_pair's_order": {"agree": 9, "disagree": 0, "too_close_to_tell": 1}, "mean_difference": 0.118, "mean_absolute_difference_as_percent_of_the_mean_size": 5.1, "mean_absolute_difference_in_changes_between_members_as_percent_of_their_mean_size": 12.2}}}]}